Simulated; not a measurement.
{"material": "Im-3m Fe(100) on F-43m HoNiSb(100)", "family": "metals on semiconductors and insulators", "design": {"substrate": "HoNiSb", "film": "Fe", "fit": 1}, "method": "One abrupt interface between two stoichiometric slabs in vacuum, at 0 K, with the film strained to the substrate. Indices are on the axes of each space group's standard setting. Each crystal was relaxed beforehand in r²SCAN+rVV10 in VASP. The learned potential PET-MAD ranked its faces and endings, and with D3 chose the arrangement, and but for magnetic metals and some other magnets set the film's thinning and inner displacements and each slab's far face, which DFT holds as they are. r²SCAN+rVV10 in our DFT code (PAW, 480 eV, dipole correction) relaxed up to 6 Å on each side of the interface, and the same atoms of each slab alone, for up to three pairs of endings. The values are those of the pair with the highest work of separation less the cost of its two cuts, which is the potential's less what the bare slabs gain in DFT. Band edges are those of the unstrained bulk crystals in HSE06, plus any spin–orbit shift from r²SCAN in VASP, lined up by the atoms' potentials in each slab's middle, and followed to the interface along any field there.", "check_against_measurements": {"summary": "The barriers were compared with published measurements on 249 pairs, whatever face was measured and with a pair's two barriers related by its measured gap, and were 0.45 eV off for electrons and 0.53 for holes (root mean square), with the largest misses on wide gaps. Their differences between two substrates under one metal beat predicting none, though for electrons only narrowly without the gaps of over 5 eV, but those between two metals on one substrate didn't: they were 0.44 eV off against 0.38, though 70% of those measured at 0.2 eV or more had the right sign. The works were compared with those of 62 pairs, mostly from liquid drops on ceramics or glass and then raised by 28% (the median by which the solid metals' calculated surface energies exceed their liquids' measured surface tensions), and were 0.76 J/m² too high on average, most of all on nitrides, SiC and diamond, and their differences were worse than predicting none (1.04 against 0.54 J/m²). The dipole is unchecked. Where two metals' barriers were calculated to differ by 0.65 eV or more, the measured difference was typically a third of that, so a ranking of metals is the calculation's, and may not hold in real contacts. The 25 electron barriers that were calculated at 0.6 eV or less, with 1.5 eV or more for holes, were 0.5 eV too low on average. About a fifth of the library was added after this comparison: most of its magnets, ordered alloys and semimetals, every crystal of over 24 atoms, and those with Pr, Nd or a noble gas. Eleven electron barriers with those metals, seven of them Cr's, were then 0.77 eV off, or 0.43 without Cr on BN, which was 2.2 eV too low. Three more were stopped unfinished.", "properties": {"electron barrier": {"bar": "missed, with an error in a change of substrate of 0.63 eV, against a bar of 0.40 and 1.31 for predicting no change", "least_change_taken_as_resolved": "0.65 eV"}, "hole barrier": {"bar": "missed, with an error in a change of substrate of 0.80 eV, against a bar of 0.40 and 1.71 for predicting no change", "least_change_taken_as_resolved": "0.8 eV"}}, "failed": {"a barrier's change between two metals on one substrate": "an error of 0.44 eV, against a bar of 0.40 and 0.38 for predicting no change", "work of separation": "an error in a change of 1.04 J/m², against a bar of 0.45 and 0.54 for predicting no change"}}, "known_limit": "Against measurements of liquid metals on crystals with a gap, this method's works of separation did worse than predicting no change. They are those of ideal, clean faces, and can be many times the measured ones, above all on diamond, SiC and nitrides. Where our DFT code holds a lanthanide's 4f shell in the core, it uses pslibrary's PAW files with an added f projector. That projector was set by agreement with VASP, so a repeat in VASP isn't wholly independent.", "warnings": ["The 4f electrons of Ho are held in the core, as for a trivalent atom, by pslibrary's PAW files with an added f projector that was set by agreement with VASP.", "Nothing tests how far the two crystals would react in time, or whether this interface could be grown. Other faces, endings or oxygen contents can give very different values."], "caution": "Some of these results are doubtful; see the notes after them.", "substrate": {"formula": "HoNiSb", "space_group": "F-43m", "lattice_lengths_A": [6.273, 6.273, 6.273], "face": "(100)", "cells_in_the_ending": 2, "outer_planes_before_relaxing": "Ni, Ho₂Sb₂ at 1.6 Å", "on_the_relaxed_bare_face": "each element's outermost atom lies at a depth of 0.0 Å for Ni, 1.1 Å for Sb and 1.1 Å for Ho", "hse06_gap_eV": 0.41, "r2scan_rvv10_gap_without_spin_orbit_coupling_eV": 0.39, "spin_orbit_coupling_included": true, "bare_ionisation_energy_eV": 3.85, "bare_electron_affinity_eV": 3.44}, "film": {"formula": "Fe", "space_group": "Im-3m", "lattice_lengths_A": [2.855, 2.855, 2.855], "face": "(100)", "cells_in_the_ending": 1, "outer_planes_before_relaxing": "Fe, Fe at 1.4 Å, Fe at 2.9 Å", "note": "The lattice lengths are the unstrained crystal's, and the bare levels the strained film's.", "bare_work_function_eV": 3.86}, "fit": "5 cells of Fe(100) on 2 of HoNiSb(100), with [012] along [001], in 39.3 Å² and 93 atoms; the film is strained by −1.7% and −1.7% in the plane and +1.9% along its normal", "values": {"electron_barrier_eV": 0.16, "hole_barrier_eV": 0.26, "work_of_separation_J_per_m2": 2.63, "shortest_distance_across_A": 2.38, "interface_dipole_eV": 0.27}, "standard_errors": {}, "definitions": {"electron_barrier_eV": "The substrate's conduction edge less the Fermi level.", "hole_barrier_eV": "The Fermi level less the substrate's valence edge.", "work_of_separation_J_per_m2": "The energy to part the interface into two relaxed slabs, with the film still strained.", "shortest_distance_across_A": "The shortest distance between an atom of the substrate and one of the film.", "interface_dipole_eV": "How far joining raises the film's levels against the substrate's, from where a common vacuum level puts them."}, "search": ["the learned potential PET-MAD, with D3's dispersion, relaxed 32 placings, and has a work of separation of 3.33 J/m² for this one", "HoNiSb(100) is made neutral by a partly filled outer plane, and ends, before relaxing and in 2 cells of its face, in Ni, Ho₂Sb₂ at 1.6 Å", "the potential has no spin, and was given Y in place of Ho and Cr in place of Fe", "in the search, ferromagnetic Fe kept its bulk's structure throughout"], "other_endings": [], "bonding": "shortest distance across 2.38 Å (Fe–Ni, the film's atom first); contacts within 1.17 times their covalent radii and 0.7 Å of both atoms' shortest: Fe–Ni 12.7 per nm² at 2.38–2.67 Å, Fe–Sb 5.1 per nm² at 2.81 Å, Fe–Ho 10.2 per nm² at 2.92–3.19 Å", "structure": {"cell_A": [[4.436, 4.436, 0.0], [-4.436, 4.436, 0.0], [0.0, 0.0, 51.2]], "symbols": "Ni Ho Sb Ho Sb Ni Ni Ho Sb Ho Sb Ni Ni Ho Sb Ho Sb Ni Ni Ho Sb Ho Sb Ni Ni Ho Sb Ho Sb Ni Ni Ho Sb Ho Sb Ni Ni Ho Sb Ho Sb Ni Ni Ho Sb Ho Sb Ni Fe Fe Fe Fe Fe Fe Fe Fe Fe Fe Fe Fe Fe Fe Fe Fe Fe Fe Fe Fe Fe Fe Fe Fe Fe Fe Fe Fe Fe Fe Fe Fe Fe Fe Fe Fe Fe Fe Fe Fe Fe Fe Fe Fe Fe", "substrate_atoms": 48, "positions_from_the_learned_potential_A": [[0.0, 6.66, 6.87], [2.13, 2.22, 8.07], [-0.0, 4.45, 8.04], [-2.13, 2.22, 8.07], [-0.0, 8.86, 8.03], [-2.22, 4.44, 9.65], [2.22, 4.44, 9.65], [-0.0, 8.87, 11.22], [-2.21, 2.22, 11.22], [-0.0, 4.44, 11.22], [2.21, 2.22, 11.22], [-0.0, 6.65, 12.8], [0.0, 2.22, 12.8], [-2.22, 6.65, 14.36], [-0.0, 4.44, 14.36], [2.22, 6.65, 14.36], [0.0, 0.0, 14.36], [-2.22, 4.44, 15.93], [2.22, 4.44, 15.93], [-4.44, 4.44, 17.5], [2.22, 6.65, 17.5], [0.0, 4.44, 17.5], [-2.22, 6.65, 17.5], [-0.0, 6.65, 19.07], [0.0, 2.22, 19.07], [-2.22, 6.65, 20.64], [0.0, 4.44, 20.64], [-2.22, 2.22, 20.64], [-4.44, 4.44, 20.64], [-2.22, 4.44, 22.2], [2.22, 4.44, 22.2], [-4.44, 4.44, 23.77], [-2.22, 2.22, 23.77], [0.0, 4.44, 23.77], [-2.22, 6.65, 23.77], [0.0, 6.65, 25.34], [0.0, 2.22, 25.34], [2.22, 2.22, 26.92], [-0.02, 4.44, 26.92], [-2.22, 2.22, 26.93], [-4.41, 4.43, 26.92], [-2.22, 4.44, 28.5], [2.22, 4.43, 28.38], [4.24, 4.26, 30.09], [-2.17, 2.39, 30.14], [0.19, 4.62, 30.08], [-2.27, 6.49, 30.12], [0.0, 2.23, 31.43], [0.01, 6.67, 44.33], [0.9, 4.89, 42.87], [0.01, 6.67, 41.42], [0.9, 4.89, 39.96], [0.01, 6.67, 38.51], [0.9, 4.89, 37.05], [0.01, 6.67, 35.6], [0.9, 4.89, 34.15], [0.01, 6.67, 32.69], [2.67, 5.78, 44.33], [3.56, 4.0, 42.87], [2.67, 5.78, 41.42], [3.56, 4.0, 39.96], [2.67, 5.78, 38.51], [3.56, 4.0, 37.05], [2.67, 5.78, 35.6], [3.56, 4.0, 34.15], [2.67, 5.78, 32.69], [-0.88, 4.0, 44.33], [0.01, 2.23, 42.87], [-0.88, 4.0, 41.42], [0.01, 2.23, 39.96], [-0.88, 4.0, 38.51], [0.01, 2.23, 37.05], [-0.88, 4.0, 35.6], [0.01, 2.23, 34.15], [-0.88, 4.0, 32.69], [1.79, 3.12, 44.33], [-1.76, 5.78, 42.87], [1.79, 3.12, 41.42], [-1.76, 5.78, 39.96], [1.79, 3.12, 38.51], [-1.76, 5.78, 37.05], [1.79, 3.12, 35.6], [-1.76, 5.78, 34.15], [1.79, 3.12, 32.69], [-3.54, 4.89, 44.33], [-2.65, 3.12, 42.87], [-3.54, 4.89, 41.42], [-2.65, 3.12, 39.96], [-3.54, 4.89, 38.51], [-2.65, 3.12, 37.05], [-3.54, 4.89, 35.6], [-2.65, 3.12, 34.15], [-3.54, 4.89, 32.69]], "relaxed_positions_A": [[0.0, 6.66, 6.87], [2.13, 2.22, 8.07], [-0.0, 4.45, 8.04], [-2.13, 2.22, 8.07], [-0.0, 8.86, 8.03], [-2.22, 4.44, 9.65], [2.22, 4.44, 9.65], [-0.0, 8.87, 11.22], [-2.21, 2.22, 11.22], [-0.0, 4.44, 11.22], [2.21, 2.22, 11.22], [0.0, 6.65, 12.8], [0.0, 2.22, 12.8], [-2.22, 6.65, 14.36], [0.0, 4.44, 14.36], [2.22, 6.65, 14.36], [0.0, 0.0, 14.36], [-2.22, 4.44, 15.93], [2.22, 4.44, 15.93], [-4.44, 4.44, 17.5], [2.22, 6.65, 17.5], [0.0, 4.44, 17.5], [-2.22, 6.65, 17.5], [0.0, 6.65, 19.07], [0.0, 2.22, 19.07], [-2.22, 6.65, 20.64], [0.0, 4.44, 20.64], [-2.22, 2.22, 20.64], [-4.44, 4.44, 20.64], [-2.22, 4.44, 22.2], [2.22, 4.44, 22.2], [-4.44, 4.44, 23.77], [-2.22, 2.22, 23.77], [0.0, 4.44, 23.77], [-2.22, 6.65, 23.77], [0.0, 6.65, 25.34], [0.0, 2.22, 25.34], [2.22, 2.22, 26.9], [-0.01, 4.44, 26.91], [-2.22, 2.22, 26.9], [-4.43, 4.43, 26.91], [-2.22, 4.44, 28.48], [2.22, 4.44, 28.43], [4.35, 4.3, 30.07], [-2.14, 2.26, 30.02], [0.09, 4.57, 30.07], [-2.29, 6.61, 30.01], [0.0, 2.22, 31.46], [0.01, 6.66, 44.35], [0.89, 4.88, 42.9], [0.01, 6.66, 41.44], [0.89, 4.88, 39.99], [0.01, 6.66, 38.53], [0.89, 4.88, 37.08], [0.01, 6.66, 35.63], [0.88, 4.89, 34.14], [0.01, 6.66, 32.49], [2.67, 5.77, 44.35], [3.55, 3.99, 42.9], [2.67, 5.77, 41.44], [3.55, 3.99, 39.99], [2.67, 5.77, 38.53], [3.55, 4.0, 37.08], [2.67, 5.76, 35.61], [3.57, 3.99, 34.14], [2.58, 5.74, 32.64], [-0.88, 3.99, 44.35], [0.01, 2.22, 42.9], [-0.88, 3.99, 41.44], [0.01, 2.22, 39.99], [-0.88, 3.99, 38.53], [0.01, 2.22, 37.08], [-0.88, 3.99, 35.62], [0.01, 2.22, 34.14], [-0.92, 4.07, 32.77], [1.78, 3.11, 44.35], [-1.77, 5.77, 42.9], [1.78, 3.11, 41.44], [-1.77, 5.77, 39.99], [1.78, 3.11, 38.53], [-1.77, 5.77, 37.08], [1.78, 3.12, 35.61], [-1.76, 5.8, 34.19], [1.86, 3.13, 32.64], [-3.54, 4.88, 44.35], [-2.66, 3.11, 42.9], [-3.54, 4.88, 41.44], [-2.66, 3.11, 39.99], [-3.54, 4.88, 38.53], [-2.65, 3.1, 37.08], [-3.55, 4.89, 35.62], [-2.67, 3.08, 34.19], [-3.51, 4.81, 32.76]], "largest_force_eV_per_A": 0.04}, "notes_on_the_results": {"warnings": ["The slab of HoNiSb carries a field, by which its levels are put 0.13 eV higher at the interface than in its middle. The values are less sure for that.", "Alone, the slab of HoNiSb has states deep in its gap, as a face that isn't fully reconstructed does. Its bare levels, the dipole and the work may therefore be far from a real surface's, and so may the line-up where the crystals hardly bond."]}, "run_times": ["structure search with the learned potential PET-MAD and D3 (93 atoms): 122 s on 16 vCPUs (AMD EPYC).", "r²SCAN+rVV10 potentials and edges of a bulk crystal in our DFT code (3 atoms): 6 s on 16 vCPUs (AMD EPYC).", "HSE06 band edges of a bulk crystal in our DFT code (3 atoms): 23 s on 16 vCPUs (AMD EPYC).", "r²SCAN+rVV10 relaxation of a slab in our DFT code, 3 runs (45 to 93 atoms): 119 to 2,114 s each on 16 vCPUs (AMD EPYC).", "r²SCAN+rVV10 single point of a slab in our DFT code (93 atoms): 972 s on 60 vCPUs (Intel Xeon).", "r²SCAN+rVV10 single point of a slab in our DFT code, 2 runs (45 to 48 atoms): 127 to 209 s each on 16 vCPUs (AMD EPYC, Intel Xeon)."]}